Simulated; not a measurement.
{"material": "P6₃/mmc PtSb(10-10) on Pnma NaMgF₃(010)", "family": "metals on semiconductors and insulators", "design": {"substrate": "NaMgF3", "film": "PtSb", "fit": 1}, "method": "One abrupt interface between two stoichiometric slabs in vacuum, at 0 K, with the film strained to the substrate. Indices are on the axes of each space group's standard setting. Each crystal was relaxed beforehand in r²SCAN+rVV10 in VASP. The learned potential PET-MAD ranked its faces and endings, and with D3 chose the arrangement, and but for magnetic metals and some other magnets set the film's thinning and inner displacements and each slab's far face, which DFT holds as they are. r²SCAN+rVV10 in our DFT code (PAW, 480 eV, dipole correction) relaxed up to 6 Å on each side of the interface, and the same atoms of each slab alone, for up to three pairs of endings. The values are those of the pair with the highest work of separation less the cost of its two cuts, which is the potential's less what the bare slabs gain in DFT. Band edges are those of the unstrained bulk crystals in HSE06, plus any spin–orbit shift from r²SCAN in VASP, lined up by the atoms' potentials in each slab's middle, and followed to the interface along any field there.", "check_against_measurements": {"summary": "The barriers were compared with published measurements on 249 pairs, whatever face was measured and with a pair's two barriers related by its measured gap, and were 0.45 eV off for electrons and 0.53 for holes (root mean square), with the largest misses on wide gaps. Their differences between two substrates under one metal beat predicting none, though for electrons only narrowly without the gaps of over 5 eV, but those between two metals on one substrate didn't: they were 0.44 eV off against 0.38, though 70% of those measured at 0.2 eV or more had the right sign. The works were compared with those of 62 pairs, mostly from liquid drops on ceramics or glass and then raised by 28% (the median by which the solid metals' calculated surface energies exceed their liquids' measured surface tensions), and were 0.76 J/m² too high on average, most of all on nitrides, SiC and diamond, and their differences were worse than predicting none (1.04 against 0.54 J/m²). The dipole is unchecked. Where two metals' barriers were calculated to differ by 0.65 eV or more, the measured difference was typically a third of that, so a ranking of metals is the calculation's, and may not hold in real contacts. The 25 electron barriers that were calculated at 0.6 eV or less, with 1.5 eV or more for holes, were 0.5 eV too low on average. About a fifth of the library was added after this comparison: most of its magnets, ordered alloys and semimetals, every crystal of over 24 atoms, and those with Pr, Nd or a noble gas. Eleven electron barriers with those metals, seven of them Cr's, were then 0.77 eV off, or 0.43 without Cr on BN, which was 2.2 eV too low. Three more were stopped unfinished.", "properties": {"electron barrier": {"bar": "missed, with an error in a change of substrate of 0.63 eV, against a bar of 0.40 and 1.31 for predicting no change", "least_change_taken_as_resolved": "0.65 eV"}, "hole barrier": {"bar": "missed, with an error in a change of substrate of 0.80 eV, against a bar of 0.40 and 1.71 for predicting no change", "least_change_taken_as_resolved": "0.8 eV"}}, "failed": {"a barrier's change between two metals on one substrate": "an error of 0.44 eV, against a bar of 0.40 and 0.38 for predicting no change", "work of separation": "an error in a change of 1.04 J/m², against a bar of 0.45 and 0.54 for predicting no change"}}, "known_limit": "Against measurements of liquid metals on crystals with a gap, this method's works of separation did worse than predicting no change. They are those of ideal, clean faces, and can be many times the measured ones, above all on diamond, SiC and nitrides.", "warnings": ["Nothing tests how far the two crystals would react in time, or whether this interface could be grown. Other faces, endings or oxygen contents can give very different values."], "substrate": {"formula": "NaMgF3", "space_group": "Pnma", "lattice_lengths_A": [5.442, 7.553, 5.269], "face": "(010)", "cells_in_the_ending": 1, "outer_planes_before_relaxing": "F₂, Mg₂ at 0.4 Å, F₂ at 0.8 Å, Na₂F₂ at 2.3 Å", "on_the_relaxed_bare_face": "each element's outermost atom lies at a depth of 0.0 Å for F, 0.5 Å for Mg and 2.2 Å for Na", "hse06_gap_eV": 9.61, "r2scan_rvv10_gap_without_spin_orbit_coupling_eV": 8.16, "spin_orbit_coupling_included": false, "bare_ionisation_energy_eV": 9.76, "bare_electron_affinity_eV": 0.15}, "film": {"formula": "PtSb", "space_group": "P6_3/mmc", "lattice_lengths_A": [4.16, 4.16, 5.52], "face": "(10-10)", "cells_in_the_ending": 1, "outer_planes_before_relaxing": "Sb, Pt₂ at 1.2 Å, Sb at 2.4 Å", "on_the_relaxed_bare_face": "each element's outermost atom lies at a depth of 0.0 Å for Sb and 1.2 Å for Pt", "note": "The lattice lengths are the unstrained crystal's, and the bare levels the strained film's.", "bare_work_function_eV": 4.63}, "fit": "5 cells of PtSb(10-10) on 4 of NaMgF₃(010), with [0001] along [100], in 114.7 Å² and 280 atoms; the film is strained by +1.3% and −1.4% in the plane and +0.0% along its normal", "values": {"electron_barrier_eV": 4.19, "hole_barrier_eV": 5.42, "work_of_separation_J_per_m2": 0.26, "shortest_distance_across_A": 3.01, "interface_dipole_eV": 0.29}, "standard_errors": {"work_of_separation_J_per_m2": 0.01, "electron_barrier_eV": 0.19, "hole_barrier_eV": 0.19, "interface_dipole_eV": 0.08, "shortest_distance_across_A": 0.03}, "definitions": {"electron_barrier_eV": "The substrate's conduction edge less the Fermi level.", "hole_barrier_eV": "The Fermi level less the substrate's valence edge.", "work_of_separation_J_per_m2": "The energy to part the interface into two relaxed slabs, with the film still strained.", "shortest_distance_across_A": "The shortest distance between an atom of the substrate and one of the film.", "interface_dipole_eV": "How far joining raises the film's levels against the substrate's, from where a common vacuum level puts them.", "standard_errors": "Rough allowances for tied endings, a field in a slab, charge in r²SCAN's bands or a semimetal's gap on the k-mesh. They aren't statistical, and leave out the method's own error."}, "search": ["the learned potential PET-MAD, with D3's dispersion, relaxed 32 placings of 2 pairs of endings, and has a work of separation of 0.30 J/m² for this one", "NaMgF₃ ends, before relaxing and in one cell of its face, in F₂, Mg₂ at 0.4 Å, F₂ at 0.8 Å, Na₂F₂ at 2.3 Å", "PtSb ends, before relaxing and in one cell of its face, in Sb, Pt₂ at 1.2 Å, Sb at 2.4 Å"], "other_endings": ["in the same DFT with NaMgF₃ ending in Na₂F₂, F₂ at 1.5 Å, Mg₂ at 1.9 Å, F₂ at 2.3 Å, which ranks 0.03 J/m² behind: electron barrier 4.56 eV, hole barrier 5.05 eV, dipole +0.45 eV and work of separation 0.24 J/m², with a bare ionisation energy of 9.23 eV for NaMgF₃ and Sb–F nearest across (its joined cell's furthest atom, of Na, moved 0.25 Å)", "another pair of endings ties with the first, in this ranking or in the potential's alone, so its values could have come first"], "bonding": "shortest distance across 3.01 Å (Sb–F, the film's atom first); contacts within 1.17 times their covalent radii and 0.7 Å of both atoms' shortest: Sb–Mg 0.9 per nm² at 3.15 Å", "structure": {"cell_A": [[0.0, 5.442, 0.0], [-21.075, 0.0, 0.0], [0.0, 0.0, 46.08]], "symbols": "Na Na F F F F Mg Mg F F Na Na F F F F Mg Mg F F Na Na F F F F Mg Mg F F Na Na F F F F Mg Mg F F Na Na F F F F Mg Mg F F Na Na F F F F Mg Mg F F Na Na F F F F Mg Mg F F Na Na F F F F Mg Mg F F Na Na F F F F Mg Mg F F Na Na F F F F Mg Mg F F Na Na F F F F Mg Mg F F Na Na F F F F Mg Mg F F Na Na F F F F Mg Mg F F Na Na F F F F Mg Mg F F Na Na F F F F Mg Mg F F Na Na F F F F Mg Mg F F Na Na F F F F Mg Mg F F Na Na F F F F Mg Mg F F Na Na F F F F Mg Mg F F Na Na F F F F Mg Mg F F Sb Pt Pt Sb Sb Pt Pt Sb Sb Pt Pt Sb Sb Pt Pt Sb Sb Pt Pt Sb Sb Pt Pt Sb Sb Pt Pt Sb Sb Pt Pt Sb Sb Pt Pt Sb Sb Pt Pt Sb Sb Pt Pt Sb Sb Pt Pt Sb Sb Pt Pt Sb Sb Pt Pt Sb Sb Pt Pt Sb Sb Pt Pt Sb Sb Pt Pt Sb Sb Pt Pt Sb Sb Pt Pt Sb Sb Pt Pt Sb", "substrate_atoms": 200, "positions_from_the_learned_potential_A": [[-13.1, 0.33, 6.68], [-15.87, 3.05, 6.68], [-12.76, 2.55, 6.5], [-10.95, 5.27, 6.51], [-14.78, 1.64, 8.05], [-14.2, 4.36, 8.05], [-15.8, 0.01, 8.4], [-13.18, 2.73, 8.4], [-11.57, 3.81, 8.78], [-12.14, 1.09, 8.78], [-13.09, 5.14, 10.33], [-10.62, 2.42, 10.33], [-13.67, 2.89, 10.31], [-15.31, 0.17, 10.31], [-12.12, 1.1, 11.84], [-11.59, 3.82, 11.84], [-13.17, 2.72, 12.22], [-15.81, 0.0, 12.22], [-14.22, 4.34, 12.6], [-14.76, 1.62, 12.6], [-13.25, 0.3, 14.11], [-15.73, 3.02, 14.11], [-12.66, 2.55, 14.11], [-11.05, 5.27, 14.11], [-14.76, 1.62, 15.61], [-14.22, 4.34, 15.61], [-15.81, 0.0, 15.99], [-13.17, 2.72, 15.99], [-11.59, 3.82, 16.38], [-12.12, 1.1, 16.38], [-13.1, 5.15, 17.88], [-10.61, 2.43, 17.88], [-13.68, 2.89, 17.88], [-15.3, 0.17, 17.88], [-12.11, 1.11, 19.39], [-11.59, 3.82, 19.4], [-13.17, 2.72, 19.79], [-15.81, 5.44, 19.77], [-14.22, 4.33, 20.18], [-14.75, 1.61, 20.19], [-13.29, 0.28, 21.73], [-15.71, 2.98, 21.77], [-12.65, 2.56, 21.69], [-11.07, 5.29, 21.68], [-14.64, 1.52, 23.27], [-14.31, 4.26, 23.27], [-15.86, 0.01, 23.52], [-13.11, 2.74, 23.59], [-11.66, 3.92, 24.05], [-12.03, 1.22, 24.06], [-7.83, 0.33, 6.68], [-10.61, 3.05, 6.68], [-7.49, 2.55, 6.5], [-5.68, 5.27, 6.51], [-9.51, 1.64, 8.05], [-8.93, 4.36, 8.05], [-10.53, 0.01, 8.4], [-7.92, 2.73, 8.4], [-6.3, 3.81, 8.78], [-6.87, 1.09, 8.78], [-7.83, 5.14, 10.33], [-5.35, 2.42, 10.33], [-8.4, 2.89, 10.31], [-10.04, 0.17, 10.31], [-6.85, 1.1, 11.84], [-6.32, 3.82, 11.84], [-7.9, 2.72, 12.22], [-10.54, 0.0, 12.22], [-8.95, 4.34, 12.6], [-9.49, 1.62, 12.6], [-7.98, 0.3, 14.11], [-10.46, 3.02, 14.11], [-7.39, 2.55, 14.11], [-5.78, 5.27, 14.11], [-9.49, 1.62, 15.61], [-8.95, 4.34, 15.61], [-10.54, 0.0, 15.99], [-7.9, 2.72, 15.99], [-6.32, 3.82, 16.38], [-6.85, 1.1, 16.38], [-7.83, 5.15, 17.88], [-5.34, 2.43, 17.88], [-8.41, 2.89, 17.88], [-10.03, 0.17, 17.88], [-6.85, 1.11, 19.39], [-6.32, 3.83, 19.38], [-7.9, 2.72, 19.78], [-10.54, 5.44, 19.78], [-8.96, 4.33, 20.2], [-9.47, 1.6, 20.2], [-8.03, 0.27, 21.74], [-10.44, 2.99, 21.72], [-7.37, 2.58, 21.67], [-5.8, 5.29, 21.68], [-9.39, 1.53, 23.28], [-9.08, 4.26, 23.3], [-10.63, 0.03, 23.56], [-7.86, 2.75, 23.54], [-6.42, 3.95, 24.02], [-6.78, 1.23, 24.01], [-2.57, 0.33, 6.68], [-5.34, 3.05, 6.68], [-2.22, 2.55, 6.5], [-0.41, 5.27, 6.51], [-4.25, 1.64, 8.05], [-3.66, 4.36, 8.05], [-5.26, 0.01, 8.4], [-2.65, 2.73, 8.4], [-1.03, 3.81, 8.78], [-1.6, 1.09, 8.78], [-2.56, 5.14, 10.33], [-0.08, 2.42, 10.33], [-3.13, 2.89, 10.31], [-4.77, 0.17, 10.31], [-1.59, 1.1, 11.84], [-1.05, 3.82, 11.84], [-2.63, 2.72, 12.22], [-5.27, 0.0, 12.22], [-3.68, 4.34, 12.6], [-4.22, 1.62, 12.6], [-2.71, 0.3, 14.11], [-5.19, 3.02, 14.11], [-2.13, 2.55, 14.11], [-0.51, 5.27, 14.11], [-4.22, 1.62, 15.61], [-3.68, 4.34, 15.61], [-5.27, 0.0, 15.99], [-2.63, 2.72, 15.99], [-1.05, 3.82, 16.38], [-1.59, 1.1, 16.38], [-2.56, 5.15, 17.88], [-0.07, 2.43, 17.88], [-3.14, 2.89, 17.88], [-4.76, 0.17, 17.88], [-1.58, 1.11, 19.39], [-1.06, 3.83, 19.38], [-2.63, 2.72, 19.78], [-5.27, 5.44, 19.78], [-3.7, 4.32, 20.2], [-4.21, 1.61, 20.2], [-2.74, 0.26, 21.75], [-5.15, 2.99, 21.74], [-2.12, 2.57, 21.68], [-0.53, 5.29, 21.66], [-4.12, 1.54, 23.32], [-3.81, 4.25, 23.33], [-5.35, 0.03, 23.55], [-2.56, 2.75, 23.55], [-1.11, 3.93, 23.97], [-1.52, 1.18, 23.98], [-18.37, 0.33, 6.68], [-0.07, 3.05, 6.68], [-18.03, 2.55, 6.5], [-16.22, 5.27, 6.51], [-20.05, 1.64, 8.05], [-19.47, 4.36, 8.05], [-21.07, 0.01, 8.4], [-18.45, 2.73, 8.4], [-16.84, 3.81, 8.78], [-17.41, 1.09, 8.78], [-18.36, 5.14, 10.33], [-15.89, 2.42, 10.33], [-18.94, 2.89, 10.31], [-20.58, 0.17, 10.31], [-17.39, 1.1, 11.84], [-16.85, 3.82, 11.84], [-18.44, 2.72, 12.22], [0.0, 0.0, 12.22], [-19.49, 4.34, 12.6], [-20.03, 1.62, 12.6], [-18.51, 0.3, 14.11], [-21.0, 3.02, 14.11], [-17.93, 2.55, 14.11], [-16.32, 5.27, 14.11], [-20.03, 1.62, 15.61], [-19.49, 4.34, 15.61], [0.0, 0.0, 15.99], [-18.44, 2.72, 15.99], [-16.85, 3.82, 16.38], [-17.39, 1.1, 16.38], [-18.37, 5.15, 17.88], [-15.88, 2.43, 17.88], [-18.95, 2.89, 17.88], [-20.57, 0.17, 17.88], [-17.38, 1.11, 19.39], [-16.86, 3.83, 19.38], [-18.44, 2.72, 19.78], [-21.07, 5.44, 19.77], [-19.5, 4.34, 20.19], [-20.02, 1.62, 20.18], [-18.53, 0.27, 21.77], [-20.95, 3.0, 21.74], [-17.93, 2.58, 21.68], [-16.32, 5.27, 21.65], [-19.93, 1.54, 23.29], [-19.58, 4.27, 23.29], [-0.05, 0.03, 23.52], [-18.36, 2.74, 23.58], [-16.87, 3.89, 23.98], [-17.31, 1.16, 23.95], [-3.73, 5.4, 39.58], [-5.85, 4.04, 38.38], [-5.84, 1.31, 38.38], [-7.95, 2.68, 37.34], [-5.84, 5.4, 36.04], [-7.95, 4.04, 34.89], [-7.95, 1.33, 34.88], [-5.84, 2.68, 33.71], [-3.73, 5.4, 32.49], [-5.85, 4.04, 31.32], [-5.85, 1.32, 31.31], [-7.95, 2.68, 30.17], [-5.86, 5.39, 28.87], [-3.75, 4.03, 27.85], [-3.75, 1.31, 27.85], [-5.83, 2.67, 26.69], [-7.95, 5.4, 39.58], [-10.06, 4.04, 38.38], [-10.06, 1.31, 38.38], [-12.16, 2.68, 37.34], [-10.06, 5.4, 36.04], [-12.16, 4.04, 34.89], [-12.16, 1.33, 34.88], [-10.06, 2.68, 33.71], [-7.95, 5.4, 32.49], [-10.06, 4.05, 31.31], [-10.06, 1.32, 31.31], [-12.16, 2.68, 30.16], [-10.05, 5.4, 28.86], [-7.95, 4.03, 27.82], [-7.96, 1.32, 27.83], [-10.07, 2.68, 26.65], [-12.16, 5.4, 39.58], [-14.28, 4.04, 38.38], [-14.27, 1.31, 38.38], [-16.38, 2.68, 37.34], [-14.27, 5.4, 36.04], [-16.38, 4.04, 34.89], [-16.38, 1.33, 34.88], [-14.27, 2.68, 33.71], [-12.16, 5.4, 32.49], [-14.27, 4.05, 31.3], [-14.27, 1.32, 31.3], [-16.38, 2.69, 30.17], [-14.27, 5.41, 28.84], [-12.16, 4.04, 27.83], [-12.16, 1.33, 27.82], [-14.27, 2.7, 26.64], [-16.38, 5.4, 39.58], [-18.49, 4.04, 38.38], [-18.49, 1.31, 38.38], [-20.59, 2.68, 37.34], [-18.49, 5.4, 36.04], [-20.59, 4.04, 34.89], [-20.59, 1.33, 34.88], [-18.49, 2.68, 33.71], [-16.38, 5.4, 32.49], [-18.48, 4.05, 31.32], [-18.48, 1.32, 31.31], [-20.59, 2.68, 30.18], [-18.48, 5.41, 28.85], [-16.37, 4.04, 27.83], [-16.38, 1.33, 27.82], [-18.49, 2.69, 26.68], [-20.59, 5.4, 39.58], [-1.63, 4.04, 38.38], [-1.63, 1.31, 38.38], [-3.73, 2.68, 37.34], [-1.63, 5.4, 36.04], [-3.73, 4.04, 34.89], [-3.73, 1.33, 34.88], [-1.63, 2.68, 33.71], [-20.59, 5.4, 32.49], [-1.62, 4.05, 31.32], [-1.62, 1.32, 31.32], [-3.73, 2.68, 30.19], [-1.63, 5.4, 28.87], [-20.59, 4.04, 27.85], [-20.59, 1.32, 27.83], [-1.62, 2.68, 26.72]], "relaxed_positions_A": [[-13.1, 0.33, 6.68], [-15.87, 3.05, 6.68], [-12.76, 2.55, 6.5], [-10.95, 5.27, 6.51], [-14.78, 1.64, 8.05], [-14.2, 4.36, 8.05], [-15.8, 0.01, 8.4], [-13.18, 2.73, 8.4], [-11.57, 3.81, 8.78], [-12.14, 1.09, 8.78], [-13.09, 5.14, 10.33], [-10.62, 2.42, 10.33], [-13.67, 2.89, 10.31], [-15.31, 0.17, 10.31], [-12.12, 1.1, 11.84], [-11.59, 3.82, 11.84], [-13.17, 2.72, 12.22], [-15.81, 0.0, 12.22], [-14.22, 4.34, 12.6], [-14.76, 1.62, 12.6], [-13.25, 0.3, 14.11], [-15.73, 3.02, 14.11], [-12.66, 2.55, 14.11], [-11.05, 5.27, 14.11], [-14.76, 1.62, 15.61], [-14.22, 4.34, 15.61], [-15.81, 0.0, 15.99], [-13.17, 2.72, 15.99], [-11.59, 3.82, 16.38], [-12.12, 1.1, 16.38], [-13.1, 5.15, 17.88], [-10.61, 2.43, 17.88], [-13.68, 2.89, 17.88], [-15.3, 0.17, 17.88], [-12.12, 1.11, 19.39], [-11.59, 3.82, 19.39], [-13.17, 2.72, 19.78], [-15.81, 5.44, 19.78], [-14.22, 4.34, 20.19], [-14.75, 1.61, 20.2], [-13.29, 0.27, 21.75], [-15.7, 2.98, 21.78], [-12.65, 2.56, 21.68], [-11.07, 5.29, 21.68], [-14.65, 1.53, 23.28], [-14.29, 4.27, 23.28], [-15.86, 0.01, 23.56], [-13.1, 2.74, 23.57], [-11.63, 3.89, 24.02], [-12.06, 1.19, 24.04], [-7.83, 0.33, 6.68], [-10.61, 3.05, 6.68], [-7.49, 2.55, 6.5], [-5.68, 5.27, 6.51], [-9.51, 1.64, 8.05], [-8.93, 4.36, 8.05], [-10.53, 0.01, 8.4], [-7.92, 2.73, 8.4], [-6.3, 3.81, 8.78], [-6.87, 1.09, 8.78], [-7.83, 5.14, 10.33], [-5.35, 2.42, 10.33], [-8.4, 2.89, 10.31], [-10.04, 0.17, 10.31], [-6.85, 1.1, 11.84], [-6.32, 3.82, 11.84], [-7.9, 2.72, 12.22], [-10.54, 0.0, 12.22], [-8.95, 4.34, 12.6], [-9.49, 1.62, 12.6], [-7.98, 0.3, 14.11], [-10.46, 3.02, 14.11], [-7.39, 2.55, 14.11], [-5.78, 5.27, 14.11], [-9.49, 1.62, 15.61], [-8.95, 4.34, 15.61], [-10.54, 0.0, 15.99], [-7.9, 2.72, 15.99], [-6.32, 3.82, 16.38], [-6.85, 1.1, 16.38], [-7.83, 5.15, 17.88], [-5.34, 2.43, 17.88], [-8.41, 2.89, 17.88], [-10.03, 0.17, 17.88], [-6.85, 1.11, 19.39], [-6.32, 3.83, 19.4], [-7.9, 2.72, 19.78], [-10.54, 5.44, 19.78], [-8.96, 4.33, 20.2], [-9.48, 1.61, 20.2], [-8.02, 0.26, 21.76], [-10.44, 2.99, 21.75], [-7.38, 2.56, 21.68], [-5.79, 5.3, 21.69], [-9.4, 1.54, 23.28], [-9.06, 4.26, 23.3], [-10.62, 0.02, 23.57], [-7.86, 2.75, 23.54], [-6.4, 3.91, 24.0], [-6.81, 1.2, 24.02], [-2.57, 0.33, 6.68], [-5.34, 3.05, 6.68], [-2.22, 2.55, 6.5], [-0.41, 5.27, 6.51], [-4.25, 1.64, 8.05], [-3.66, 4.36, 8.05], [-5.26, 0.01, 8.4], [-2.65, 2.73, 8.4], [-1.03, 3.81, 8.78], [-1.6, 1.09, 8.78], [-2.56, 5.14, 10.33], [-0.08, 2.42, 10.33], [-3.13, 2.89, 10.31], [-4.77, 0.17, 10.31], [-1.59, 1.1, 11.84], [-1.05, 3.82, 11.84], [-2.63, 2.72, 12.22], [-5.27, 0.0, 12.22], [-3.68, 4.34, 12.6], [-4.22, 1.62, 12.6], [-2.71, 0.3, 14.11], [-5.19, 3.02, 14.11], [-2.13, 2.55, 14.11], [-0.51, 5.27, 14.11], [-4.22, 1.62, 15.61], [-3.68, 4.34, 15.61], [-5.27, 0.0, 15.99], [-2.63, 2.72, 15.99], [-1.05, 3.82, 16.38], [-1.59, 1.1, 16.38], [-2.56, 5.15, 17.88], [-0.07, 2.43, 17.88], [-3.14, 2.89, 17.88], [-4.76, 0.17, 17.88], [-1.58, 1.1, 19.39], [-1.06, 3.83, 19.39], [-2.63, 2.72, 19.77], [-5.27, 5.44, 19.78], [-3.69, 4.33, 20.21], [-4.22, 1.61, 20.2], [-2.73, 0.26, 21.77], [-5.16, 2.99, 21.75], [-2.12, 2.57, 21.67], [-0.51, 5.29, 21.67], [-4.14, 1.55, 23.31], [-3.79, 4.26, 23.32], [-5.34, 0.04, 23.57], [-2.57, 2.74, 23.53], [-1.08, 3.88, 23.94], [-1.54, 1.16, 23.96], [-18.37, 0.33, 6.68], [-0.07, 3.05, 6.68], [-18.03, 2.55, 6.5], [-16.22, 5.27, 6.51], [-20.05, 1.64, 8.05], [-19.47, 4.36, 8.05], [-21.07, 0.01, 8.4], [-18.45, 2.73, 8.4], [-16.84, 3.81, 8.78], [-17.41, 1.09, 8.78], [-18.36, 5.14, 10.33], [-15.89, 2.42, 10.33], [-18.94, 2.89, 10.31], [-20.58, 0.17, 10.31], [-17.39, 1.1, 11.84], [-16.85, 3.82, 11.84], [-18.44, 2.72, 12.22], [0.0, 0.0, 12.22], [-19.49, 4.34, 12.6], [-20.03, 1.62, 12.6], [-18.51, 0.3, 14.11], [-21.0, 3.02, 14.11], [-17.93, 2.55, 14.11], [-16.32, 5.27, 14.11], [-20.03, 1.62, 15.61], [-19.49, 4.34, 15.61], [0.0, 0.0, 15.99], [-18.44, 2.72, 15.99], [-16.85, 3.82, 16.38], [-17.39, 1.1, 16.38], [-18.37, 5.15, 17.88], [-15.88, 2.43, 17.88], [-18.95, 2.89, 17.88], [-20.57, 0.17, 17.88], [-17.39, 1.11, 19.39], [-16.86, 3.83, 19.38], [-18.44, 2.72, 19.78], [-21.07, 5.44, 19.78], [-19.49, 4.34, 20.2], [-20.03, 1.62, 20.19], [-18.53, 0.27, 21.77], [-20.96, 2.99, 21.77], [-17.92, 2.57, 21.67], [-16.31, 5.28, 21.67], [-19.93, 1.55, 23.3], [-19.56, 4.27, 23.3], [-0.04, 0.02, 23.55], [-18.36, 2.74, 23.55], [-16.85, 3.86, 23.98], [-17.34, 1.14, 23.96], [-3.73, 5.4, 39.57], [-5.85, 4.04, 38.37], [-5.84, 1.31, 38.38], [-7.95, 2.68, 37.34], [-5.84, 5.4, 36.04], [-7.95, 4.04, 34.88], [-7.95, 1.32, 34.88], [-5.84, 2.68, 33.71], [-3.74, 5.4, 32.48], [-5.85, 4.04, 31.32], [-5.85, 1.31, 31.31], [-7.96, 2.68, 30.16], [-5.86, 5.39, 28.84], [-3.74, 4.03, 27.86], [-3.74, 1.31, 27.86], [-5.82, 2.67, 26.67], [-7.95, 5.4, 39.57], [-10.06, 4.04, 38.37], [-10.06, 1.31, 38.38], [-12.17, 2.68, 37.34], [-10.06, 5.4, 36.04], [-12.17, 4.04, 34.88], [-12.16, 1.32, 34.88], [-10.06, 2.68, 33.71], [-7.95, 5.4, 32.48], [-10.06, 4.04, 31.31], [-10.06, 1.31, 31.31], [-12.17, 2.68, 30.16], [-10.06, 5.4, 28.83], [-7.96, 4.03, 27.82], [-7.96, 1.32, 27.83], [-10.07, 2.68, 26.63], [-12.16, 5.4, 39.57], [-14.28, 4.04, 38.37], [-14.27, 1.31, 38.38], [-16.38, 2.68, 37.34], [-14.27, 5.4, 36.04], [-16.38, 4.04, 34.88], [-16.38, 1.32, 34.88], [-14.27, 2.68, 33.71], [-12.17, 5.4, 32.48], [-14.27, 4.05, 31.3], [-14.27, 1.32, 31.3], [-16.38, 2.68, 30.17], [-14.26, 5.4, 28.83], [-12.16, 4.04, 27.83], [-12.16, 1.32, 27.82], [-14.28, 2.69, 26.65], [-16.38, 5.4, 39.57], [-18.49, 4.04, 38.37], [-18.49, 1.31, 38.38], [-20.6, 2.68, 37.34], [-18.49, 5.4, 36.04], [-20.6, 4.04, 34.88], [-20.6, 1.32, 34.88], [-18.49, 2.68, 33.71], [-16.38, 5.4, 32.48], [-18.48, 4.04, 31.31], [-18.48, 1.32, 31.31], [-20.59, 2.68, 30.18], [-18.48, 5.4, 28.84], [-16.37, 4.05, 27.83], [-16.37, 1.33, 27.82], [-18.5, 2.69, 26.7], [-20.59, 5.4, 39.57], [-1.63, 4.04, 38.37], [-1.63, 1.31, 38.38], [-3.74, 2.68, 37.34], [-1.63, 5.4, 36.04], [-3.74, 4.04, 34.88], [-3.74, 1.32, 34.88], [-1.63, 2.68, 33.71], [-20.6, 5.4, 32.48], [-1.63, 4.04, 31.32], [-1.62, 1.31, 31.32], [-3.74, 2.68, 30.18], [-1.63, 5.4, 28.85], [-20.59, 4.04, 27.85], [-20.59, 1.32, 27.84], [-1.62, 2.67, 26.71]], "largest_force_eV_per_A": 0.072}, "run_times": ["structure search with the learned potential PET-MAD and D3 (280 atoms): 445 s on 16 vCPUs (AMD EPYC).", "r²SCAN+rVV10 potentials and edges of a bulk crystal in our DFT code (20 atoms): 5 s on 16 vCPUs (AMD EPYC).", "HSE06 band edges of a bulk crystal in our DFT code (20 atoms): 13 s on 16 vCPUs (AMD EPYC).", "r²SCAN+rVV10 relaxation of a slab in our DFT code, 5 runs (80 to 280 atoms): 139 to 2,611 s each on 16 vCPUs (Intel Xeon).", "r²SCAN+rVV10 single point of a slab in our DFT code, 2 runs (280 atoms): 502 to 519 s each on 60 vCPUs (Intel Xeon).", "r²SCAN+rVV10 single point of a slab in our DFT code, 3 runs (80 to 200 atoms): 89 to 378 s each on 16 vCPUs (Intel Xeon)."]}